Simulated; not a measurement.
{"formula": "La3CuAu2In3", "space_group": "P-62m", "property": "Bader charges", "method": {"name": "r²SCAN, with Bader's analysis of the density", "program": "our DFT code", "known_error": "In our tests on over 100 crystals, our DFT code's and VASP's mean charges of an element differed by 0.01 e in the median, and by about 0.3 e at most, in perchlorates, where our DFT code's match a calculation with all the electrons."}, "notes": ["A Bader charge is not an oxidation state: in a salt it's usually smaller, and in an alloy it also counts how the atoms share the space.", "Our own script averages the atoms' charges, and gives any maximum of the density on a bond between two like atoms of a non-metal or metalloid to those atoms.", "Electrons between the atoms, as in an electride, count as an atom's unless the density has a maximum there.", "The values leave out spin–orbit coupling."], "structure": {"cell": {"a": 7.848, "c": 4.194}, "sites": [["La", "3f", 0.4131, 0, 0], ["Cu", "1a", 0, 0, 0], ["Au", "2d", "1/3", "2/3", 0.5], ["In", "3g", 0.766, 0, 0.5]], "relaxed_in": "r²SCAN", "starting_structure": "a guess, made by putting other elements into another crystal's structure, and relaxing or resizing it with learned potentials"}, "values": {"mean_charges_e": {"La": 1.49, "Cu": -0.65, "Au": -1.48, "In": -0.29}, "mean_basin_volumes_Å3": {"La": 23.0, "Cu": 18.6, "Au": 29.5, "In": 25.7}}, "ground_state": {"method": "r²SCAN", "program": "our DFT code", "energy_above_hull_meV_per_atom": 0, "magnetic_order": "none"}, "run_times": {"this_property": ["Our DFT code, r²SCAN single point with Bader charges (9 atoms, 588 k-points): 50 s on 4 vCPUs (AMD EPYC)."]}}